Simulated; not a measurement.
{"series": "Wet etching by H₃O⁺ (hydrolysis), with 3 further water molecules: Si(SiH₃)–SiH₃, with H or OH on the centre", "what_changes": "the number of OH groups on the centre", "about": "These values are gathered from the members' own records, and the series may have further members that aren't given here. A pair of members is compared in the methods that have both. The methods disagree on it if two put it in opposite orders, each by more than any stated margin, and it's otherwise too close to tell if one is within that margin. Signs are counted likewise. A percentage is null where the mean size is within the margin. Agreement between methods doesn't show that they're right.", "quantities": [{"quantity": "the free-energy barrier at 25 °C, in kJ/mol, as the largest rise from the separate reactants, their complex or an intermediate", "methods_and_checks": ["Each cluster is a free molecule, whose name gives the bond that breaks after a dash, or as atoms 1 and 2 of its SMILES, and one step's rate isn't a film's etch rate. The functionals' values are def2-TZVPD single points by PySCF 2.15.1, in SMD water unless another continuum is named, on B3LYP-D4's structures, which a learned potential proposed, and with B3LYP-D4's vibrations. Any CCSD(T) is Psi4 1.11's DLPNO, with MP2's correction to the basis limit and ωB97M-V's solvation. The separate reactants are the cluster alone, and the etchant with its waters, each at 1 mol/L but for water, which is pure. Every method's barrier is along the path whose top is the lowest found by ωB97M-V, though it may start from a minimum beside that path, and every method's highest free energy is on that same path, which needn't be the lowest by the other methods. These calculations missed their check against measurements. ωB97M-V's barriers are 13 kJ/mol (17%) off on average for molecules in water, and order 49 of 53 clearly different pairs rightly, but its differences are about as far off as the measured ones are large. Against films' etch rates it's 27 kJ/mol (30%) off for Si, Ge and their compounds, and 44 (54%) too low for metals' oxides. It orders only 24 of 35 clear pairs of films rightly, and wrongly makes nitride faster than silica in dilute HF, and Ge slower than Si in H₂O₂.", "H₃O⁺ has to stay beside the bond, and one of its own few waters attacks, so its barrier is probably higher than in a bath. ", "Water's own path also runs in such a bath, so a barrier above water's doesn't mean that this etchant slows the step."], "members": [{"member": "SiH₂(SiH₃)–SiH₃", "note": "Direct.", "PBE0-D3(BJ)": 174.5, "r²SCAN-D4": 168.4, "LC-ωPBE-D3(BJ)": 185.8, "CCSD(T)": 193.4, "ωB97M-V in C-PCM": 185.3}, {"member": "SiH(SiH₃)(OH)–SiH₃", "note": "Associative. Its record lists a doubt.", "PBE0-D3(BJ)": 150.6, "r²SCAN-D4": 149.3, "LC-ωPBE-D3(BJ)": 167.8, "CCSD(T)": 167.3, "ωB97M-V in C-PCM": 171.2}, {"member": "Si(SiH₃)(OH)₂–SiH₃", "note": "Direct.", "PBE0-D3(BJ)": 135.3, "r²SCAN-D4": 132.1, "LC-ωPBE-D3(BJ)": 152.3, "CCSD(T)": 150.5, "ωB97M-V in C-PCM": 155.9}]}, {"quantity": "the path's highest free energy above the separate reactants at 25 °C, in kJ/mol", "methods_and_checks": ["Each cluster is a free molecule, whose name gives the bond that breaks after a dash, or as atoms 1 and 2 of its SMILES, and one step's rate isn't a film's etch rate. The functionals' values are def2-TZVPD single points by PySCF 2.15.1, in SMD water unless another continuum is named, on B3LYP-D4's structures, which a learned potential proposed, and with B3LYP-D4's vibrations. Any CCSD(T) is Psi4 1.11's DLPNO, with MP2's correction to the basis limit and ωB97M-V's solvation. The separate reactants are the cluster alone, and the etchant with its waters, each at 1 mol/L but for water, which is pure. Every method's barrier is along the path whose top is the lowest found by ωB97M-V, though it may start from a minimum beside that path, and every method's highest free energy is on that same path, which needn't be the lowest by the other methods. These calculations missed their check against measurements. ωB97M-V's barriers are 13 kJ/mol (17%) off on average for molecules in water, and order 49 of 53 clearly different pairs rightly, but its differences are about as far off as the measured ones are large. Against films' etch rates it's 27 kJ/mol (30%) off for Si, Ge and their compounds, and 44 (54%) too low for metals' oxides. It orders only 24 of 35 clear pairs of films rightly, and wrongly makes nitride faster than silica in dilute HF, and Ge slower than Si in H₂O₂.", "H₃O⁺ has to stay beside the bond, and one of its own few waters attacks, so its barrier is probably higher than in a bath. ", "Water's own path also runs in such a bath, so a barrier above water's doesn't mean that this etchant slows the step."], "members": [{"member": "SiH₂(SiH₃)–SiH₃", "PBE0-D3(BJ)": 174.5, "r²SCAN-D4": 168.4, "LC-ωPBE-D3(BJ)": 185.8, "CCSD(T)": 193.4, "ωB97M-V in C-PCM": 185.3}, {"member": "SiH(SiH₃)(OH)–SiH₃", "PBE0-D3(BJ)": 150.6, "r²SCAN-D4": 149.3, "LC-ωPBE-D3(BJ)": 167.8, "CCSD(T)": 167.3, "ωB97M-V in C-PCM": 171.2}, {"member": "Si(SiH₃)(OH)₂–SiH₃", "PBE0-D3(BJ)": 135.3, "r²SCAN-D4": 132.1, "LC-ωPBE-D3(BJ)": 152.3, "CCSD(T)": 150.5, "ωB97M-V in C-PCM": 155.9}]}]}